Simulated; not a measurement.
{"formula": "Mn4GeSe8", "space_group": "F-43m", "property": "phonon spectrum", "method": {"name": "harmonic phonons by finite displacements in r²SCAN", "program": "The DFT code for the forces and phonopy 4.13 for the interpolation, with our own scripts for the force constants and sums", "known_error": "In our tests on crystals that r²SCAN makes magnetic metals, the highest optical frequency at Γ, without any longitudinal shift, was typically 4% from the measured one and at worst 19% (12 crystals), but it gave a stable ferromagnet (hcp Co) a large imaginary mode in two programs."}, "notes": ["The force constants are from frozen waves at 3 distinct wavevectors, on a superlattice that is at least 14 Å across.", "The electrons are smeared by 0.15 eV, which weakens any anomaly that comes from the Fermi surface.", "The sums over the modes are given whether or not the crystal survives to each temperature, and leave out anharmonicity, thermal expansion, the electrons' part and the spins' part.", "The k-points can move a metal's low modes far: in our tests a denser mesh raised one by half in one metal, and made a large imaginary one real in another.", "An instability that the Fermi surface causes between the calculated wavevectors could be missed, as could a weak one to a uniform strain.", "The Debye temperature is that of a Debye spectrum with the same mean frequency, and can lie far from the usual one, which rests on the sound waves.", "The dispersion's lines are in the reciprocal axes of the conventional cell, and run from Γ up to the wave that doubles the primitive cell. A point with * is interpolated, which is least sure for the lowest branches, and can make a real mode imaginary.", "The remaining notes are on the crystal's structure and ground state.", "Without a U, r²SCAN can turn an insulating sulfide or selenide with moments into a metal, as r²SCAN did GaV₄S₈ in our tests, though most such metals had no gap in HSE06 either.", "r²SCAN can give a metal moments that are too large, or that the real one lacks, and can choose the wrong order."], "values": {"has_imaginary_modes": false, "highest_frequency_cm-1": 252, "optical_frequencies_at_gamma_cm-1": [75, 75, 75, 76, 76, 76, 98, 98, 98, 102, 102, 109, 109, 109, 122, 122, 139, 139, 139, 151, 176, 198, 198, 198, 205, 205, 205, 205, 205, 217, 217, 217, 244, 252, 252, 252], "frequencies_at_zone_boundary_cm-1": {"L": [33, 33, 58, 58, 65, 69, 84, 85, 85, 92, 92, 100, 106, 106, 115, 115, 117, 117, 125, 125, 126, 130, 130, 140, 198, 198, 201, 206, 206, 208, 208, 211, 211, 211, 212, 239, 239, 241, 248], "X": [44, 44, 56, 65, 65, 74, 82, 91, 91, 95, 95, 102, 102, 102, 103, 104, 112, 112, 116, 121, 133, 133, 135, 136, 196, 196, 200, 200, 204, 205, 205, 207, 213, 213, 218, 237, 238, 240, 240]}, "dispersion_cm-1": {"(ζ, 0, 0)": {"ζ = 0": [0, 0, 0, 75, 75, 75, 76, 76, 76, 98, 98, 98, 102, 102, 109, 109, 109, 122, 122, 139, 139, 139, 151, 176, 198, 198, 198, 205, 205, 205, 205, 205, 217, 217, 217, 244, 252, 252, 252], "ζ = 1/2*": [30, 30, 45, 67, 67, 72, 75, 80, 80, 92, 99, 99, 101, 109, 110, 114, 114, 120, 125, 129, 129, 133, 142, 149, 199, 199, 201, 203, 204, 205, 205, 211, 214, 214, 214, 242, 245, 246, 246], "ζ = 1": [44, 44, 56, 65, 65, 74, 82, 91, 91, 95, 95, 102, 102, 102, 103, 104, 112, 112, 116, 121, 133, 133, 135, 136, 196, 196, 200, 200, 204, 205, 205, 207, 213, 213, 218, 237, 238, 240, 240]}, "(ζ, ζ, 0)": {"ζ = 0": [0, 0, 0, 75, 75, 75, 76, 76, 76, 98, 98, 98, 102, 102, 109, 109, 109, 122, 122, 139, 139, 139, 151, 176, 198, 198, 198, 205, 205, 205, 205, 205, 217, 217, 217, 244, 252, 252, 252], "ζ = 1/2*": [33, 41, 55, 59, 68, 71, 74, 85, 86, 91, 91, 103, 106, 106, 113, 115, 119, 120, 123, 125, 126, 130, 135, 138, 197, 198, 202, 202, 206, 207, 208, 210, 211, 211, 215, 239, 241, 242, 245], "ζ = 1": [44, 44, 56, 65, 65, 74, 82, 91, 91, 95, 95, 102, 102, 102, 103, 104, 112, 112, 116, 121, 133, 133, 135, 136, 196, 196, 200, 200, 204, 205, 205, 207, 213, 213, 218, 237, 238, 240, 240]}, "(ζ, ζ, ζ)": {"ζ = 0": [0, 0, 0, 75, 75, 75, 76, 76, 76, 98, 98, 98, 102, 102, 109, 109, 109, 122, 122, 139, 139, 139, 151, 176, 198, 198, 198, 205, 205, 205, 205, 205, 217, 217, 217, 244, 252, 252, 252], "ζ = 1/4*": [22, 22, 46, 65, 65, 72, 76, 82, 82, 94, 94, 97, 106, 106, 111, 111, 113, 126, 126, 128, 132, 132, 145, 155, 199, 199, 203, 205, 205, 206, 206, 207, 214, 214, 214, 242, 246, 246, 250], "ζ = 1/2": [33, 33, 58, 58, 65, 69, 84, 85, 85, 92, 92, 100, 106, 106, 115, 115, 117, 117, 125, 125, 126, 130, 130, 140, 198, 198, 201, 206, 206, 208, 208, 211, 211, 211, 212, 239, 239, 241, 248]}}, "density_of_states": {"bin_width_cm-1": 20, "percent_of_modes": [0, 3, 5, 10, 11, 17, 14, 1, 0, 5, 23, 4, 6]}, "mean_frequency_cm-1": 142, "mean_frequency_by_element_cm-1": {"Mn": 180, "Ge": 160, "Se": 121}, "debye_temperature_of_the_mean_frequency_K": 273, "widest_gap_cm-1": 20, "branch_groups": [{"branches": 24, "range_cm-1": [0, 176], "kinetic_energy_percent": {"Se": 81, "Mn": 14}}, {"branches": 11, "range_cm-1": [196, 218], "kinetic_energy_percent": {"Mn": 52, "Se": 31, "Ge": 16}}, {"branches": 4, "range_cm-1": [237, 252], "kinetic_energy_percent": {"Mn": 72, "Se": 27}}], "zero_point_energy_meV_per_atom": 26.4, "vibrational_free_energy_meV_per_atom": {"50 K": 26, "100 K": 20, "200 K": -2, "298 K": -37, "600 K": -185, "1000 K": -441}, "vibrational_entropy_J_per_K_mol_atoms": {"50 K": 5.1, "100 K": 14.5, "200 K": 28.6, "298 K": 37.9, "600 K": 54.9, "1000 K": 67.6}, "isochoric_heat_capacity_J_per_K_mol_atoms": {"50 K": 9.3, "100 K": 17.5, "200 K": 22.6, "298 K": 23.8, "600 K": 24.7, "1000 K": 24.8}, "isochoric_specific_heat_at_298_K_J_per_g_K": 0.335, "mean_on_site_force_constant_N_per_m": {"Mn": 118, "Ge": 125, "Se": 81}, "rms_displacement_along_one_axis_at_298_K_Å": {"Mn": 0.113, "Ge": 0.102, "Se": 0.118}, "rms_displacement_along_one_axis_at_0_K_Å": {"Mn": 0.048, "Ge": 0.043, "Se": 0.047}}, "structure": {"cell": {"a": 10.528}, "sites": [["Mn", "16e", 0.3841, 0.3841, 0.3841], ["Ge", "4a", 0, 0, 0], ["Se", "16e", 0.1359, 0.1359, 0.1359], ["Se", "16e", 0.6221, 0.6221, 0.6221]], "relaxed_in": "r²SCAN", "starting_structure": "a guess, made by putting other elements into another crystal's structure, and relaxing or resizing it with learned potentials"}, "ground_state": {"method": "r²SCAN", "program": "dft", "energy_above_hull_meV_per_atom": 50, "magnetic_order": "ferromagnetic"}, "notes_on_the_results": {"notes": ["The zone's boundary is listed only where a wave doubles the cell. The softest mode there has 70% of its kinetic energy on Se and 27% on Mn, and moves the atoms mostly across the wavevector. Se moves furthest.", "The forces are those of its calculated ferromagnetic order at 0 K."]}, "run_times": {"this_property": ["r²SCAN single point (13 atoms, 128 k-points, spin-polarised): 35 s on 4 vCPUs (AMD EPYC).", "r²SCAN single point, 23 runs (spin-polarised): from 38 s (13 atoms, 128 k-points) to 2.7 min (26 atoms, 64 k-points) on 16 vCPUs, summing to 33 min.", "phonopy, phonon spectrum and thermal properties from given force constants (13 atoms): 2 s on 4 vCPUs (Intel Xeon).", "phonopy, phonon density of states from given force constants (13 atoms): 2 s on 4 vCPUs (Intel Xeon).", "phonopy, phonon dispersion from given force constants (13 atoms): 2 s on 4 vCPUs (Intel Xeon).", "Together these used 9.0 vCPU-hours."]}}